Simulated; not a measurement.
{"series": "Pairs of Mg on a site of Hf with a defect on a site of O in polar orthorhombic HfO2, at the charge -1", "what_changes": "the partner", "about": "These values are gathered from the members' own records, and the series may have further members that aren't given here. A pair of members is compared in the methods that have both. The methods disagree on it if two put it in opposite orders, each by more than any stated margin, and it's otherwise too close to tell if one is within that margin. Signs are counted likewise. A percentage is null where the mean size is within the margin. Agreement between methods doesn't show that they're right.", "quantities": [{"quantity": "the relaxation volume with the Fermi level tied to the valence band's edge, in Å³", "methods_and_checks": ["Plane-wave PAW DFT, from supercells' stresses, with each method on its own lattice. Against measurements, and as a share of their mean size, HSE06 missed the volumes of 12 dopants in Si, Ge, GaAs and diamond by 20% on average, the pressure shifts of 16 levels in Si, Ge, GaAs and InP by 19%, and the traceless dipoles of 6 defects in Si and diamond by 26%, with every clear sign right. Most of those levels' shifts are largely the band's own. No other host was checked, and so no oxide or nitride."], "members": [{"member": "F on a site of O", "HSE06": 1.0, "DD-r²SCAN": 0.8, "r²SCAN": 0.8}, {"member": "a vacancy of O", "HSE06": 0.4, "DD-r²SCAN": 0.4, "r²SCAN": 0.4}], "agreement": {"margin": 0.7, "all methods": {"on_each_member's_sign": {"agree": 1, "disagree": 0, "too_close_to_tell": 1}, "on_each_pair's_order": {"agree": 0, "disagree": 0, "too_close_to_tell": 1}}, "DD-r²SCAN against HSE06": {"on_each_member's_sign": {"agree": 1, "disagree": 0, "too_close_to_tell": 1}, "on_each_pair's_order": {"agree": 0, "disagree": 0, "too_close_to_tell": 1}, "mean_difference": -0.1, "mean_absolute_difference_as_percent_of_the_mean_size": null, "mean_absolute_difference_in_changes_between_members_as_percent_of_their_mean_size": null}, "r²SCAN against HSE06": {"on_each_member's_sign": {"agree": 1, "disagree": 0, "too_close_to_tell": 1}, "on_each_pair's_order": {"agree": 0, "disagree": 0, "too_close_to_tell": 1}, "mean_difference": -0.1, "mean_absolute_difference_as_percent_of_the_mean_size": null, "mean_absolute_difference_in_changes_between_members_as_percent_of_their_mean_size": null}}}]}